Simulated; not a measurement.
{"material": "F-43m ZnTe(100) on Pm-3m SrTiO₃(100)", "family": "junctions of semiconductors and insulators", "design": {"substrate": "SrTiO3", "film": "ZnTe", "fit": 1}, "method": "One abrupt interface between two stoichiometric slabs in vacuum, at 0 K, with the film strained to the substrate. Indices are on the axes of each space group's standard setting. Each crystal was relaxed beforehand in r²SCAN+rVV10 in VASP. The learned potential PET-MAD ranked its faces and endings, and with D3 chose the arrangement, and but for magnetic metals and some other magnets set the film's thinning and inner displacements and each slab's far face, which DFT holds as they are. r²SCAN+rVV10 in our DFT code (PAW, 480 eV, dipole correction) relaxed up to 6 Å on each side of the interface, and the same atoms of each slab alone, for up to three pairs of endings. The values are those of the pair with the highest work of separation less the cost of its two cuts, which is the potential's less what the bare slabs gain in DFT. Band edges are those of the unstrained bulk crystals in HSE06, plus any spin–orbit shift from r²SCAN in VASP, lined up by the atoms' potentials in each slab's middle, and followed to the interface along any field there.", "check_against_measurements": {"summary": "The valence offsets were compared with published measurements on 103 pairs, whatever face was measured, and the conduction offsets on 40, many of them derived from measured gaps. They were 0.91 and 0.93 eV off (root mean square). Half of the valence offsets were within 0.38 eV, but 19 missed by over 1 eV, and the worst by 3.9 eV. Sorted afterwards, those with a face that is said to be made neutral by a partly filled plane, or with a warning of a field, did no better than predicting no change, and those with a gap of over 6 eV were about 1.2 eV off. The work and the dipole are unchecked. About a fifth of the library was added after this comparison: most of its magnets, ordered alloys and semimetals, every crystal of over 24 atoms, and those with Pr, Nd or a noble gas.", "properties": {"valence offset": {"bar": "missed, with a mean error in a change of 0.92 eV, against a bar of 0.35 and 1.76 for predicting no change", "least_change_taken_as_resolved": "0.95 eV"}, "conduction offset": {"bar": "missed, with a mean error in a change of 0.70 eV, against a bar of 0.35 and 1.42 for predicting no change", "least_change_taken_as_resolved": "0.95 eV"}}}, "known_limit": "Our DFT code often warns that a k-mesh, which is shifted off Γ, lacks the crystal's symmetry. For 107 bulk crystals with that warning, the HSE06 gaps were within 0.1 eV of VASP's. Its effect on the slabs is untested.", "warnings": ["Nothing tests how far the two crystals would react in time, or whether this interface could be grown. Other faces, endings or oxygen contents can give very different values."], "caution": "Some of these results are doubtful; see the notes after them.", "substrate": {"formula": "SrTiO3", "space_group": "Pm-3m", "lattice_lengths_A": [3.902, 3.902, 3.902], "face": "(100)", "cells_in_the_ending": 1, "outer_planes_before_relaxing": "SrO, TiO₂ at 2.0 Å", "on_the_relaxed_bare_face": "each element's outermost atom lies at a depth of 0.0 Å for O, 0.2 Å for Sr and 1.9 Å for Ti", "hse06_gap_eV": 3.34, "r2scan_rvv10_gap_without_spin_orbit_coupling_eV": 2.27, "spin_orbit_coupling_included": true, "bare_ionisation_energy_eV": 4.59, "bare_electron_affinity_eV": 1.26}, "film": {"formula": "ZnTe", "space_group": "F-43m", "lattice_lengths_A": [6.085, 6.085, 6.085], "face": "(100)", "cells_in_the_ending": 2, "outer_planes_before_relaxing": "Zn, Te₂ at 1.5 Å", "on_the_relaxed_bare_face": "each element's outermost atom lies at a depth of 0.0 Å for Zn and 0.1 Å for Te", "note": "The lattice lengths are the unstrained crystal's, and the bare levels the strained film's.", "hse06_gap_eV": 2.03, "r2scan_rvv10_gap_without_spin_orbit_coupling_eV": 1.83, "spin_orbit_coupling_included": true, "bare_ionisation_energy_eV": 5.19, "bare_electron_affinity_eV": 3.15}, "fit": "4 cells of ZnTe(100) on 5 of SrTiO₃(100), with [01-1] along [012], in 76.1 Å² and 173 atoms; the film is strained by +1.4% and +1.4% in the plane and −1.6% along its normal", "values": {"valence_offset_eV": 2.06, "conduction_offset_eV": 0.76, "work_of_separation_J_per_m2": 0.75, "shortest_distance_across_A": 1.92, "interface_dipole_eV": 2.66, "alignment": "staggered (type II), with the lower conduction edge in SrTiO₃ and the higher valence edge in ZnTe"}, "standard_errors": {}, "definitions": {"valence_offset_eV": "The film's valence edge less the substrate's.", "conduction_offset_eV": "The film's conduction edge less the substrate's.", "work_of_separation_J_per_m2": "The energy to part the interface into two relaxed slabs, with the film still strained.", "shortest_distance_across_A": "The shortest distance between an atom of the substrate and one of the film.", "interface_dipole_eV": "How far joining raises the film's levels against the substrate's, from where a common vacuum level puts them."}, "search": ["the learned potential PET-MAD, with D3's dispersion, relaxed 32 placings of 4 pairs of endings, and has a work of separation of 0.75 J/m² for this one", "SrTiO₃ ends, before relaxing and in one cell of its face, in SrO, TiO₂ at 2.0 Å", "ZnTe(100) is made neutral by a partly filled outer plane, and ends, before relaxing and in 2 cells of its face, in Zn, Te₂ at 1.5 Å"], "other_endings": ["in the same DFT with SrTiO₃ ending in TiO₂, SrO at 2.0 Å, which ranks 0.14 J/m² behind: valence offset +2.87 eV, conduction offset +1.57 eV, dipole +0.88 eV and work of separation 0.60 J/m², with a bare ionisation energy of 7.17 eV for SrTiO₃ and Zn–O nearest across (its joined cell's furthest atom, of Zn, moved 0.65 Å; less sure, for a rearranged bare slab)", "in the same DFT with ZnTe ending in Te, Zn₂ at 1.5 Å, which ranks 0.75 J/m² behind: valence offset −0.65 eV, conduction offset −1.95 eV, dipole +0.92 eV and work of separation 0.23 J/m², with a bare ionisation energy of 6.16 eV for ZnTe and Te–O nearest across (its joined cell's furthest atom, of Zn, moved 0.80 Å; less sure, for a field in a slab and next to no gap in the joined cell)"], "bonding": "shortest distance across 1.92 Å (Zn–O, the film's atom first); contacts within 1.17 times their covalent radii and 0.7 Å of both atoms' shortest: Zn–O 2.6 per nm² at 1.92 Å, Te–Sr 7.9 per nm² at 3.31–3.80 Å", "structure": {"cell_A": [[3.902, 7.804, 0.0], [-7.804, 3.902, 0.0], [0.0, 0.0, 50.4]], "symbols": "Ti O O Sr O Ti O O Sr O Ti O O Sr O Ti O O Sr O Ti O O Sr O Ti O O Sr O Ti O O Sr O Ti O O Sr O Ti O O Sr O Ti O O Sr O Ti O O Sr O Ti O O Sr O Ti O O Sr O Ti O O Sr O Ti O O Sr O Ti O O Sr O Ti O O Sr O Ti O O Sr O Ti O O Sr O Ti O O Sr O Ti O O Sr O Ti O O Sr O Ti O O Sr O Ti O O Sr O Ti O O Sr O Zn Te Te Zn Zn Te Te Zn Zn Te Te Zn Zn Te Te Zn Zn Te Te Zn Zn Te Te Zn Zn Te Te Zn Zn Te Te Zn Zn Te Te Zn Zn Te Te Zn Zn Te Te Zn Zn Te Te Zn", "substrate_atoms": 125, "positions_from_the_learned_potential_A": [[-2.01, 5.81, 7.47], [-3.86, 5.88, 7.39], [-1.91, 3.94, 7.38], [-3.94, 3.89, 9.22], [-1.93, 5.86, 9.32], [-1.99, 5.85, 11.28], [-3.88, 5.85, 11.27], [-1.92, 3.9, 11.27], [-3.9, 3.9, 13.2], [-1.95, 5.85, 13.2], [-1.95, 5.85, 15.16], [-3.9, 5.85, 15.16], [-1.95, 3.9, 15.16], [-3.9, 3.9, 17.11], [-1.95, 5.85, 17.11], [-1.95, 5.85, 19.06], [-3.9, 5.85, 19.06], [-1.95, 3.9, 19.06], [-3.91, 3.9, 20.98], [-1.95, 5.89, 21.06], [-1.95, 5.86, 22.97], [-3.88, 5.84, 23.0], [-1.94, 3.91, 22.99], [-3.91, 3.91, 24.82], [-2.0, 5.76, 25.09], [-2.01, 9.71, 7.47], [-3.86, 9.78, 7.39], [-1.91, 7.84, 7.38], [-3.94, 7.79, 9.22], [-1.93, 9.76, 9.32], [-1.99, 9.75, 11.28], [-3.88, 9.76, 11.27], [-1.92, 7.8, 11.27], [-3.9, 7.8, 13.2], [-1.95, 9.76, 13.2], [-1.95, 9.76, 15.16], [-3.9, 9.76, 15.16], [-1.95, 7.8, 15.16], [-3.9, 7.8, 17.11], [-1.95, 9.76, 17.11], [-1.95, 9.76, 19.06], [-3.9, 9.76, 19.06], [-1.95, 7.8, 19.06], [-3.95, 7.81, 20.97], [-1.95, 9.72, 21.06], [-1.96, 9.76, 22.97], [-3.87, 9.76, 23.01], [-1.95, 7.8, 23.12], [-3.98, 7.77, 24.77], [-1.9, 9.84, 25.09], [-5.91, 5.81, 7.47], [0.05, 1.98, 7.39], [-5.81, 3.94, 7.38], [3.87, 7.79, 9.22], [-5.83, 5.86, 9.32], [-5.9, 5.85, 11.28], [0.02, 1.95, 11.27], [-5.82, 3.9, 11.27], [0.0, 0.0, 13.2], [-5.85, 5.85, 13.2], [-5.85, 5.85, 15.16], [0.0, 1.95, 15.16], [-5.85, 3.9, 15.16], [0.0, 0.0, 17.11], [-5.85, 5.85, 17.11], [-5.85, 5.85, 19.06], [0.0, 1.95, 19.06], [-5.85, 3.9, 19.06], [3.87, 7.82, 20.97], [-5.81, 5.83, 20.97], [-5.86, 5.85, 22.98], [0.0, 1.95, 22.84], [-5.85, 3.89, 22.99], [-0.05, 0.07, 24.74], [-5.94, 5.97, 24.8], [1.89, 5.81, 7.47], [0.05, 5.88, 7.39], [-5.81, 7.84, 7.38], [-0.03, 3.89, 9.22], [1.97, 5.86, 9.32], [1.91, 5.85, 11.28], [0.02, 5.85, 11.27], [-5.82, 7.8, 11.27], [0.0, 3.9, 13.2], [1.95, 5.85, 13.2], [1.95, 5.85, 15.16], [0.0, 5.85, 15.16], [1.95, 3.9, 15.16], [0.0, 3.9, 17.11], [1.95, 5.85, 17.11], [1.95, 5.85, 19.06], [0.0, 5.85, 19.06], [1.95, 3.9, 19.06], [0.02, 3.89, 20.97], [1.95, 5.85, 20.97], [1.94, 5.86, 23.03], [-0.02, 5.85, 23.01], [-5.84, 7.82, 22.87], [0.04, 3.83, 24.74], [1.96, 5.85, 24.86], [-2.01, 1.9, 7.47], [-3.86, 1.98, 7.39], [1.99, 7.84, 7.38], [-0.03, 7.79, 9.22], [-1.93, 1.96, 9.32], [-1.99, 1.95, 11.28], [-3.88, 1.95, 11.27], [1.98, 7.8, 11.27], [0.0, 7.8, 13.2], [-1.95, 1.95, 13.2], [-1.95, 1.95, 15.16], [-3.9, 1.95, 15.16], [1.95, 7.8, 15.16], [0.0, 7.8, 17.11], [-1.95, 1.95, 17.11], [-1.95, 1.95, 19.06], [-3.9, 1.95, 19.06], [1.95, 7.8, 19.06], [0.04, 7.8, 20.98], [-1.99, 1.97, 20.97], [-1.96, 1.96, 22.98], [-3.91, 1.96, 23.0], [1.95, 7.79, 22.87], [0.06, 7.84, 24.78], [-1.86, 1.84, 24.8], [-4.9, 6.82, 43.02], [-1.22, 9.87, 42.97], [3.14, 7.69, 42.97], [-3.91, 3.9, 41.4], [-0.01, 1.94, 41.4], [-5.86, 4.88, 39.89], [-3.92, 8.76, 39.89], [-4.89, 6.82, 38.39], [-2.94, 10.72, 38.39], [-0.98, 9.75, 36.89], [2.92, 7.8, 36.89], [-3.91, 3.89, 35.39], [-0.01, 1.94, 35.39], [-5.86, 4.87, 33.9], [-3.91, 8.77, 33.9], [-4.89, 6.82, 32.4], [-2.94, 10.72, 32.4], [-0.98, 9.77, 30.95], [2.93, 7.83, 30.86], [-3.91, 3.89, 29.44], [-0.01, 1.94, 29.26], [-5.79, 4.76, 27.8], [-3.98, 8.51, 27.99], [-2.32, 10.13, 26.94], [0.96, 8.77, 43.02], [0.73, 4.02, 42.97], [-2.71, 5.73, 42.97], [1.94, 5.85, 41.4], [-1.96, 7.8, 41.4], [-0.01, 6.83, 39.89], [-1.97, 2.91, 39.89], [0.97, 8.77, 38.39], [-0.98, 4.87, 38.39], [0.97, 3.89, 36.89], [-2.94, 5.84, 36.89], [1.94, 5.84, 35.39], [-1.96, 7.8, 35.39], [-0.01, 6.82, 33.9], [-1.96, 2.92, 33.9], [0.97, 8.77, 32.4], [-0.98, 4.87, 32.4], [0.95, 3.86, 30.86], [-2.94, 5.82, 30.95], [1.94, 5.85, 29.43], [-1.96, 7.8, 29.53], [0.07, 7.09, 27.99], [-2.03, 3.04, 27.79], [-1.59, 5.47, 26.94]], "relaxed_positions_A": [[-2.01, 5.81, 7.47], [-3.86, 5.88, 7.39], [-1.91, 3.94, 7.38], [-3.94, 3.89, 9.22], [-1.93, 5.86, 9.32], [-1.99, 5.85, 11.28], [-3.88, 5.85, 11.27], [-1.92, 3.9, 11.27], [-3.9, 3.9, 13.2], [-1.95, 5.85, 13.2], [-1.95, 5.85, 15.16], [-3.9, 5.85, 15.16], [-1.95, 3.9, 15.16], [-3.9, 3.9, 17.11], [-1.95, 5.85, 17.11], [-1.95, 5.85, 19.06], [-3.9, 5.85, 19.06], [-1.95, 3.9, 19.06], [-3.9, 3.9, 20.98], [-1.95, 5.88, 21.05], [-1.95, 5.85, 22.96], [-3.88, 5.84, 23.0], [-1.95, 3.92, 23.0], [-3.91, 3.91, 24.81], [-2.01, 5.79, 25.1], [-2.01, 9.71, 7.47], [-3.86, 9.78, 7.39], [-1.91, 7.84, 7.38], [-3.94, 7.79, 9.22], [-1.93, 9.76, 9.32], [-1.99, 9.75, 11.28], [-3.88, 9.76, 11.27], [-1.92, 7.8, 11.27], [-3.9, 7.8, 13.2], [-1.95, 9.76, 13.2], [-1.95, 9.76, 15.16], [-3.9, 9.76, 15.16], [-1.95, 7.8, 15.16], [-3.9, 7.8, 17.11], [-1.95, 9.76, 17.11], [-1.95, 9.76, 19.06], [-3.9, 9.76, 19.06], [-1.95, 7.8, 19.06], [-3.95, 7.81, 20.97], [-1.95, 9.72, 21.05], [-1.96, 9.76, 22.96], [-3.87, 9.76, 23.0], [-1.95, 7.8, 23.1], [-3.95, 7.78, 24.77], [-1.9, 9.82, 25.1], [-5.91, 5.81, 7.47], [0.05, 1.98, 7.39], [-5.81, 3.94, 7.38], [3.87, 7.79, 9.22], [-5.83, 5.86, 9.32], [-5.9, 5.85, 11.28], [0.02, 1.95, 11.27], [-5.82, 3.9, 11.27], [0.0, 0.0, 13.2], [-5.85, 5.85, 13.2], [-5.85, 5.85, 15.16], [0.0, 1.95, 15.16], [-5.85, 3.9, 15.16], [0.0, 0.0, 17.11], [-5.85, 5.85, 17.11], [-5.85, 5.85, 19.06], [0.0, 1.95, 19.06], [-5.85, 3.9, 19.06], [3.87, 7.82, 20.97], [-5.81, 5.83, 20.97], [-5.86, 5.85, 22.99], [0.0, 1.95, 22.84], [-5.85, 3.89, 23.0], [-0.05, 0.06, 24.74], [-5.94, 5.96, 24.81], [1.89, 5.81, 7.47], [0.05, 5.88, 7.39], [-5.81, 7.84, 7.38], [-0.03, 3.89, 9.22], [1.97, 5.86, 9.32], [1.91, 5.85, 11.28], [0.02, 5.85, 11.27], [-5.82, 7.8, 11.27], [0.0, 3.9, 13.2], [1.95, 5.85, 13.2], [1.95, 5.85, 15.16], [0.0, 5.85, 15.16], [1.95, 3.9, 15.16], [0.0, 3.9, 17.11], [1.95, 5.85, 17.11], [1.95, 5.85, 19.06], [0.0, 5.85, 19.06], [1.95, 3.9, 19.06], [0.02, 3.89, 20.97], [1.95, 5.85, 20.97], [1.95, 5.85, 23.02], [-0.03, 5.85, 23.0], [-5.84, 7.81, 22.87], [0.05, 3.84, 24.74], [1.95, 5.85, 24.86], [-2.01, 1.9, 7.47], [-3.86, 1.98, 7.39], [1.99, 7.84, 7.38], [-0.03, 7.79, 9.22], [-1.93, 1.96, 9.32], [-1.99, 1.95, 11.28], [-3.88, 1.95, 11.27], [1.98, 7.8, 11.27], [0.0, 7.8, 13.2], [-1.95, 1.95, 13.2], [-1.95, 1.95, 15.16], [-3.9, 1.95, 15.16], [1.95, 7.8, 15.16], [0.0, 7.8, 17.11], [-1.95, 1.95, 17.11], [-1.95, 1.95, 19.06], [-3.9, 1.95, 19.06], [1.95, 7.8, 19.06], [0.04, 7.8, 20.98], [-1.99, 1.98, 20.97], [-1.95, 1.95, 22.99], [-3.92, 1.96, 23.0], [1.94, 7.79, 22.87], [0.05, 7.83, 24.78], [-1.86, 1.84, 24.81], [-4.89, 6.83, 43.06], [-1.22, 9.87, 43.01], [3.14, 7.69, 43.02], [-3.91, 3.9, 41.44], [-0.01, 1.95, 41.45], [-5.86, 4.89, 39.93], [-3.92, 8.76, 39.93], [-4.88, 6.82, 38.43], [-2.93, 10.73, 38.43], [-0.98, 9.75, 36.93], [2.92, 7.8, 36.93], [-3.91, 3.9, 35.44], [-0.01, 1.95, 35.44], [-5.86, 4.87, 33.94], [-3.91, 8.77, 33.94], [-4.88, 6.82, 32.44], [-2.93, 10.73, 32.44], [-0.98, 9.77, 30.99], [2.93, 7.83, 30.9], [-3.91, 3.9, 29.47], [-0.01, 1.95, 29.3], [-5.79, 4.76, 27.83], [-3.99, 8.51, 28.01], [-2.31, 10.13, 26.95], [0.96, 8.78, 43.06], [0.73, 4.02, 43.01], [-2.71, 5.74, 43.02], [1.94, 5.85, 41.44], [-1.96, 7.8, 41.45], [-0.0, 6.84, 39.93], [-1.97, 2.91, 39.93], [0.97, 8.77, 38.43], [-0.98, 4.87, 38.43], [0.97, 3.9, 36.93], [-2.93, 5.85, 36.93], [1.94, 5.85, 35.44], [-1.96, 7.8, 35.44], [-0.01, 6.82, 33.94], [-1.96, 2.92, 33.94], [0.97, 8.77, 32.44], [-0.98, 4.87, 32.44], [0.96, 3.87, 30.9], [-2.94, 5.83, 30.99], [1.95, 5.85, 29.46], [-1.96, 7.8, 29.56], [0.08, 7.09, 28.01], [-2.02, 3.04, 27.82], [-1.6, 5.47, 26.95]], "largest_force_eV_per_A": 0.04}, "notes_on_the_results": {"warnings": ["ZnTe's bare levels, and so the dipole, are those of its partly filled plane, and may be far from a real surface's. So may the line-up, where the crystals hardly bond.", "Alone, the slab of ZnTe has rearranged, moving an atom of Zn by 1.3 Å. Its bare levels are that slab's, and the work is measured against it."]}, "run_times": ["structure search with the learned potential PET-MAD and D3 (173 atoms): 356 s on 16 vCPUs (AMD EPYC).", "r²SCAN+rVV10 potentials and edges of a bulk crystal in our DFT code, 2 runs (2 to 5 atoms): 4 s each on 16 vCPUs (AMD EPYC).", "HSE06 band edges of a bulk crystal in our DFT code, 2 runs (2 to 5 atoms): 5 to 26 s each on 16 vCPUs (Intel Xeon).", "r²SCAN+rVV10 relaxation of a slab in our DFT code, 7 runs (48 to 173 atoms): 45 to 901 s each on 16 vCPUs (AMD EPYC).", "r²SCAN+rVV10 single point of a slab in our DFT code, 3 runs (173 atoms): 407 to 613 s each on 60 vCPUs (Intel Xeon).", "r²SCAN+rVV10 single point of a slab in our DFT code, 4 runs (48 to 125 atoms): 63 to 164 s each on 16 vCPUs (AMD EPYC)."]}